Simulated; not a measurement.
{"material": "P6₃/mmc TaS₂(0001) on P-4m2 Si₃Ge(110) [diamond structure (100)]", "family": "metals on semiconductors and insulators", "design": {"substrate": "Si3Ge", "film": "TaS2", "fit": 1}, "method": "One abrupt interface between two stoichiometric slabs in vacuum, at 0 K, with the film strained to the substrate. Indices are on the axes of each space group's standard setting. Each crystal was relaxed beforehand in r²SCAN+rVV10 in VASP. The learned potential PET-MAD ranked its faces and endings, and with D3 chose the arrangement, and but for magnetic metals and some other magnets set the film's thinning and inner displacements and each slab's far face, which DFT holds as they are. r²SCAN+rVV10 in our DFT code (PAW, 480 eV, dipole correction) relaxed up to 6 Å on each side of the interface, and the same atoms of each slab alone, for up to three pairs of endings. The values are those of the pair with the highest work of separation less the cost of its two cuts, which is the potential's less what the bare slabs gain in DFT. That pair's bare substrate is then looked up in a table, made once beforehand, of the slabs that this library's calculations relaxed for the same cut of that face. The lowest in the same cell and on the same k-mesh is taken, unless one on another mesh, or in a smaller cell that tiles this one, is clearly lower. Any with more paired anions is passed over. The table's slab is run as it stands, in this cell and on this k-mesh, and here it's 0.16 J/m² lower than the search's own. So the work of separation, the substrate's bare levels and the dipole are that slab's. The bare film is the search's own, and may not be its lowest. The field that carries the joined cell's band edges to the interface is still fitted with the search's own slab. Band edges are those of the unstrained bulk crystals in HSE06, plus any spin–orbit shift, lined up by the atoms' potentials in each slab's middle, and followed to the interface along any field there. The spin–orbit shifts of Si₃Ge are from r²SCAN in VASP.", "check_against_measurements": {"summary": "The barriers were compared with published measurements on 249 pairs, whatever face was measured and with a pair's two barriers related by its measured gap, and were 0.45 eV off for electrons and 0.53 for holes (root mean square), with the largest misses on wide gaps. Their differences between two substrates under one metal beat predicting none, though for electrons only narrowly without the gaps of over 5 eV, but those between two metals on one substrate didn't: they were 0.44 eV off against 0.38, though 70% of those measured at 0.2 eV or more had the right sign. The works were compared with those of 62 pairs, mostly from liquid drops on ceramics or glass and then raised by 28% (the median by which the solid metals' calculated surface energies exceed their liquids' measured surface tensions), and were 0.76 J/m² too high on average, most of all on nitrides, SiC and diamond, and their differences were worse than predicting none (1.04 against 0.54 J/m²). The dipole is unchecked. Where two metals' barriers were calculated to differ by 0.65 eV or more, the measured difference was typically a third of that, so a ranking of metals is the calculation's, and may not hold in real contacts. The 25 electron barriers that were calculated at 0.6 eV or less, with 1.5 eV or more for holes, were 0.5 eV too low on average. About a fifth of the library was added after this comparison: most of its magnets, ordered alloys and semimetals, every crystal of over 24 atoms, and those with Pr, Nd or a noble gas. Eleven electron barriers with those metals, seven of them Cr's, were then 0.77 eV off, or 0.43 without Cr on BN, which was 2.2 eV too low. Three more were stopped unfinished.", "properties": {"electron barrier": {"bar": "missed, with an error in a change of substrate of 0.63 eV, against a bar of 0.40 and 1.31 for predicting no change", "least_change_taken_as_resolved": "0.65 eV"}, "hole barrier": {"bar": "missed, with an error in a change of substrate of 0.80 eV, against a bar of 0.40 and 1.71 for predicting no change", "least_change_taken_as_resolved": "0.8 eV"}}, "failed": {"a barrier's change between two metals on one substrate": "an error of 0.44 eV, against a bar of 0.40 and 0.38 for predicting no change", "work of separation": "an error in a change of 1.04 J/m², against a bar of 0.45 and 0.54 for predicting no change"}}, "known_limit": "Against measurements of liquid metals on crystals with a gap, this method's works of separation did worse than predicting no change. They are those of ideal, clean faces, and can be many times the measured ones, above all on diamond, SiC and nitrides.", "warnings": ["Under this face, Si₃Ge's ordered cell has planes with unlike shares of Si and Ge, where a random alloy's are alike. So its bare levels and the values belong to this ordering and ending, and needn't be the alloy's.", "Si₃Ge is a small ordered cell, which stands for a crystal whose mixed atoms are usually disordered. Its gap and band edges may differ from a random one's by a few tenths of an eV.", "Nothing tests how far the two crystals would react in time, or whether this interface could be grown. Other faces, endings or oxygen contents can give very different values."], "caution": "Some of these results are doubtful; see the notes after them.", "substrate": {"formula": "Si3Ge", "space_group": "P-4m2", "lattice_lengths_A": [3.868, 3.868, 5.496], "face": "(110)", "cells_in_the_ending": 1, "outer_planes_before_relaxing": "Si, SiGe at 1.4 Å, Si₂ at 2.7 Å (the cut goes through a plane of Si₂, and leaves it partly filled, with Si)", "on_the_relaxed_bare_face": "each element's outermost atom lies at a depth of 0.0 Å for Ge and 0.9 Å for Si", "hse06_gap_eV": 0.82, "r2scan_rvv10_gap_without_spin_orbit_coupling_eV": 0.47, "spin_orbit_coupling_included": true, "bare_ionisation_energy_eV": 5.13, "bare_electron_affinity_eV": 4.3}, "film": {"formula": "TaS2", "space_group": "P6_3/mmc", "lattice_lengths_A": [3.322, 3.322, 12.152], "face": "(0001)", "cells_in_the_ending": 1, "outer_planes_before_relaxing": "S, Ta at 1.6 Å", "on_the_relaxed_bare_face": "each element's outermost atom lies at a depth of 0.0 Å for S and 1.6 Å for Ta", "note": "The lattice lengths are the unstrained crystal's, and the bare levels the strained film's.", "bare_work_function_eV": 6.04}, "fit": "10 cells of TaS₂(0001) on 3 of Si₃Ge(110), with [1-100] along [001], in 90.2 Å² and 180 atoms; the film is strained by −1.2% and −4.5% in the plane and +2.4% along its normal", "values": {"electron_barrier_eV": 0.13, "hole_barrier_eV": 0.69, "work_of_separation_J_per_m2": null, "shortest_distance_across_A": 2.14, "interface_dipole_eV": 1.6}, "standard_errors": {"electron_barrier_eV": 0.2, "hole_barrier_eV": 0.2, "interface_dipole_eV": 0.2}, "definitions": {"electron_barrier_eV": "The substrate's conduction edge less the Fermi level.", "hole_barrier_eV": "The Fermi level less the substrate's valence edge.", "work_of_separation_J_per_m2": "The energy to part the interface into two relaxed slabs, with the film still strained.", "shortest_distance_across_A": "The shortest distance between an atom of the substrate and one of the film.", "interface_dipole_eV": "How far joining raises the film's levels against the substrate's, from where a common vacuum level puts them.", "standard_errors": "Rough allowances for tied endings, a field in a slab, charge in r²SCAN's bands or a semimetal's gap on the k-mesh. They aren't statistical, and leave out the method's own error."}, "search": ["Si₃Ge ends, before relaxing and in one cell of its face, in Si, SiGe at 1.4 Å, Si₂ at 2.7 Å (the cut goes through a plane of Si₂, and leaves it partly filled, with Si)", "TaS₂ ends, before relaxing and in one cell of its face, in S, Ta at 1.6 Å", "Si₃Ge's indices are on its ordered cell's axes, and its (110) is the (100) face of its parent diamond structure", "the far face of Si₃Ge, away from the interface, is capped with hydrogen, which the count of atoms includes"], "other_endings": [], "bonding": "shortest distance across 2.14 Å (S–Si, the film's atom first); contacts within 1.17 times their covalent radii and 0.7 Å of both atoms' shortest: S–Si 8.9 per nm² at 2.14–2.42 Å, S–Ge 1.1 per nm² at 2.42 Å", "structure": {"cell_A": [[0.0, 5.496, 0.0], [-16.411, 0.0, 0.0], [0.0, 0.0, 50.4]], "symbols": "Si Ge Si Si Si Ge Si Si Si Ge Si Si Si Ge Si Si Si Ge Si Si Si Ge Si Si Si Ge Si Si Si Ge Si Si Si Ge Si Si H H H H Si Ge Si Si Si Ge Si Si Si Ge Si Si Si Ge Si Si Si Ge Si Si Si Ge Si Si Si Ge Si Si Si Ge Si Si Si Ge Si Si H H H H Si Ge Si Si Si Ge Si Si Si Ge Si Si Si Ge Si Si Si Ge Si Si Si Ge Si Si Si Ge Si Si Si Ge Si Si Si Ge Si Si H H H H S Ta S S Ta S S Ta S S Ta S S Ta S S Ta S S Ta S S Ta S S Ta S S Ta S S Ta S S Ta S S Ta S S Ta S S Ta S S Ta S S Ta S S Ta S S Ta S S Ta S", "substrate_atoms": 120, "positions_from_the_learned_potential_A": [[-6.9, 1.4, 8.1], [-11.01, 0.07, 9.47], [-8.16, 2.71, 9.52], [-9.59, 1.4, 10.84], [-6.82, 4.1, 10.84], [-8.21, 5.49, 12.2], [-10.93, 2.76, 12.22], [-6.84, 1.41, 13.57], [-9.57, 4.09, 13.58], [-10.94, 0.0, 14.95], [-8.21, 2.75, 14.95], [-9.57, 1.4, 16.31], [-6.84, 4.09, 16.31], [-8.21, 0.0, 17.68], [-10.94, 2.75, 17.68], [-6.84, 1.4, 19.05], [-9.57, 4.09, 19.05], [-10.94, 0.0, 20.42], [-8.21, 2.75, 20.42], [-9.57, 1.4, 21.78], [-6.84, 4.09, 21.78], [-8.21, 0.0, 23.15], [-10.94, 2.75, 23.15], [-6.84, 1.4, 24.52], [-9.57, 4.09, 24.52], [-10.94, 0.0, 25.89], [-8.21, 2.75, 25.89], [-9.59, 1.42, 27.31], [-6.91, 4.15, 27.2], [-8.2, 0.0, 28.68], [-10.94, 2.75, 28.76], [-6.82, 1.46, 30.03], [-9.49, 4.1, 30.15], [-10.52, 0.36, 31.43], [-7.83, 3.01, 31.54], [-5.9, 4.22, 32.28], [-7.76, 0.55, 7.24], [-6.04, 2.25, 7.23], [-10.17, 4.77, 8.48], [-8.98, 3.56, 8.62], [-1.43, 1.4, 8.1], [-5.54, 0.07, 9.47], [-2.69, 2.71, 9.52], [-4.12, 1.4, 10.84], [-1.34, 4.1, 10.84], [-2.74, 5.49, 12.2], [-5.46, 2.76, 12.22], [-1.37, 1.41, 13.57], [-4.1, 4.09, 13.58], [-5.47, 0.0, 14.95], [-2.74, 2.75, 14.95], [-4.1, 1.4, 16.31], [-1.37, 4.09, 16.31], [-2.74, 0.0, 17.68], [-5.47, 2.75, 17.68], [-1.37, 1.4, 19.05], [-4.1, 4.09, 19.05], [-5.47, 0.0, 20.42], [-2.74, 2.75, 20.42], [-4.1, 1.4, 21.78], [-1.37, 4.09, 21.78], [-2.74, 0.0, 23.15], [-5.47, 2.75, 23.15], [-1.37, 1.4, 24.52], [-4.1, 4.09, 24.52], [-5.47, 0.0, 25.89], [-2.74, 2.75, 25.89], [-4.11, 1.41, 27.22], [-1.29, 4.02, 27.2], [-2.62, 5.48, 28.45], [-5.59, 2.77, 28.48], [-1.41, 1.39, 29.98], [-4.12, 4.12, 29.63], [-4.91, 0.43, 30.99], [-3.28, 2.39, 30.96], [-2.21, 3.93, 32.29], [-2.29, 0.55, 7.24], [-0.57, 2.25, 7.23], [-4.7, 4.77, 8.48], [-3.51, 3.56, 8.62], [-12.37, 1.4, 8.1], [-0.07, 0.07, 9.47], [-13.64, 2.71, 9.52], [-15.06, 1.4, 10.84], [-12.29, 4.1, 10.84], [-13.68, 5.49, 12.2], [-16.4, 2.76, 12.22], [-12.31, 1.41, 13.57], [-15.04, 4.09, 13.58], [0.0, 0.0, 14.95], [-13.68, 2.75, 14.95], [-15.04, 1.4, 16.31], [-12.31, 4.09, 16.31], [-13.68, 0.0, 17.68], [0.0, 2.75, 17.68], [-12.31, 1.4, 19.05], [-15.04, 4.09, 19.05], [0.0, 0.0, 20.42], [-13.68, 2.75, 20.42], [-15.04, 1.4, 21.78], [-12.31, 4.09, 21.78], [-13.68, 0.0, 23.15], [0.0, 2.75, 23.15], [-12.31, 1.4, 24.52], [-15.04, 4.09, 24.52], [0.0, 0.0, 25.89], [-13.68, 2.75, 25.89], [-15.03, 1.39, 27.28], [-12.31, 4.09, 27.33], [-13.72, 5.48, 28.73], [-16.39, 2.71, 28.67], [-12.36, 1.38, 30.13], [-15.13, 4.06, 30.13], [-0.38, 5.24, 31.45], [-13.68, 2.84, 31.52], [-12.0, 4.24, 32.32], [-13.23, 0.55, 7.24], [-11.51, 2.25, 7.23], [-15.64, 4.77, 8.48], [-14.45, 3.56, 8.62], [-14.64, 0.8, 43.17], [-14.64, 4.45, 41.58], [-14.64, 0.81, 40.0], [-16.25, 5.41, 36.98], [-14.64, 4.46, 35.37], [-16.28, 5.41, 33.82], [-1.51, 0.8, 43.17], [-1.51, 4.45, 41.58], [-1.51, 0.81, 40.0], [-3.13, 5.43, 37.0], [-1.5, 4.5, 35.46], [-3.18, 5.33, 33.79], [-16.28, 3.55, 43.17], [-16.28, 1.71, 41.58], [-16.28, 3.55, 40.0], [-1.49, 2.63, 36.97], [-16.22, 1.76, 35.38], [-1.49, 2.62, 33.84], [-4.8, 0.8, 43.17], [-4.8, 4.45, 41.58], [-4.79, 0.81, 40.0], [-6.43, 5.41, 37.04], [-4.79, 4.48, 35.49], [-6.55, 5.37, 33.98], [-3.16, 3.55, 43.17], [-3.15, 1.71, 41.58], [-3.15, 3.55, 40.0], [-4.77, 2.64, 37.02], [-3.17, 1.76, 35.4], [-4.91, 2.69, 33.77], [-8.08, 0.8, 43.17], [-8.08, 4.45, 41.58], [-8.08, 0.81, 40.0], [-9.75, 5.42, 37.11], [-8.13, 4.45, 35.55], [-9.71, 5.4, 33.98], [-6.44, 3.55, 43.17], [-6.44, 1.71, 41.58], [-6.43, 3.55, 40.0], [-8.08, 2.61, 37.09], [-6.45, 1.78, 35.46], [-8.13, 2.64, 33.84], [-11.36, 0.8, 43.17], [-11.36, 4.45, 41.58], [-11.36, 0.81, 40.0], [-13.06, 5.42, 36.99], [-11.37, 4.51, 35.53], [-13.03, 5.41, 33.84], [-9.72, 3.55, 43.17], [-9.72, 1.71, 41.58], [-9.72, 3.55, 40.0], [-11.4, 2.65, 37.04], [-9.72, 1.76, 35.49], [-11.34, 2.68, 33.81], [-13.0, 3.55, 43.17], [-13.0, 1.71, 41.58], [-13.0, 3.55, 40.0], [-14.63, 2.66, 36.99], [-13.0, 1.79, 35.41], [-14.57, 2.64, 33.7]], "relaxed_positions_A": [[-6.9, 1.4, 8.1], [-11.01, 0.07, 9.47], [-8.16, 2.71, 9.52], [-9.59, 1.4, 10.84], [-6.82, 4.1, 10.84], [-8.21, 5.49, 12.2], [-10.93, 2.76, 12.22], [-6.84, 1.41, 13.57], [-9.57, 4.09, 13.58], [-10.94, 0.0, 14.95], [-8.21, 2.75, 14.95], [-9.57, 1.4, 16.31], [-6.84, 4.09, 16.31], [-8.21, 0.0, 17.68], [-10.94, 2.75, 17.68], [-6.84, 1.4, 19.05], [-9.57, 4.09, 19.05], [-10.94, 0.0, 20.42], [-8.21, 2.75, 20.42], [-9.57, 1.4, 21.78], [-6.84, 4.09, 21.78], [-8.21, 0.0, 23.15], [-10.94, 2.75, 23.15], [-6.84, 1.4, 24.52], [-9.57, 4.09, 24.52], [-10.94, 0.0, 25.89], [-8.21, 2.75, 25.89], [-9.59, 1.41, 27.32], [-6.9, 4.15, 27.2], [-8.19, -0.0, 28.68], [-10.95, 2.76, 28.76], [-6.81, 1.44, 30.04], [-9.5, 4.11, 30.12], [-10.47, 0.4, 31.42], [-7.88, 2.98, 31.54], [-5.93, 4.18, 32.35], [-7.76, 0.55, 7.24], [-6.04, 2.25, 7.23], [-10.17, 4.77, 8.48], [-8.98, 3.56, 8.62], [-1.43, 1.4, 8.1], [-5.54, 0.07, 9.47], [-2.69, 2.71, 9.52], [-4.12, 1.4, 10.84], [-1.34, 4.1, 10.84], [-2.74, 5.49, 12.2], [-5.46, 2.76, 12.22], [-1.37, 1.41, 13.57], [-4.1, 4.09, 13.58], [-5.47, 0.0, 14.95], [-2.74, 2.75, 14.95], [-4.1, 1.4, 16.31], [-1.37, 4.09, 16.31], [-2.74, 0.0, 17.68], [-5.47, 2.75, 17.68], [-1.37, 1.4, 19.05], [-4.1, 4.09, 19.05], [-5.47, 0.0, 20.42], [-2.74, 2.75, 20.42], [-4.1, 1.4, 21.78], [-1.37, 4.09, 21.78], [-2.74, 0.0, 23.15], [-5.47, 2.75, 23.15], [-1.37, 1.4, 24.52], [-4.1, 4.09, 24.52], [-5.47, 0.0, 25.89], [-2.74, 2.75, 25.89], [-4.11, 1.41, 27.23], [-1.29, 4.03, 27.21], [-2.62, 5.48, 28.46], [-5.59, 2.77, 28.49], [-1.44, 1.41, 29.99], [-4.13, 4.12, 29.65], [-4.9, 0.4, 31.04], [-3.3, 2.42, 30.99], [-2.19, 3.96, 32.35], [-2.29, 0.55, 7.24], [-0.57, 2.25, 7.23], [-4.7, 4.77, 8.48], [-3.51, 3.56, 8.62], [-12.37, 1.4, 8.1], [-0.07, 0.07, 9.47], [-13.64, 2.71, 9.52], [-15.06, 1.4, 10.84], [-12.29, 4.1, 10.84], [-13.68, 5.49, 12.2], [-16.4, 2.76, 12.22], [-12.31, 1.41, 13.57], [-15.04, 4.09, 13.58], [0.0, 0.0, 14.95], [-13.68, 2.75, 14.95], [-15.04, 1.4, 16.31], [-12.31, 4.09, 16.31], [-13.68, 0.0, 17.68], [0.0, 2.75, 17.68], [-12.31, 1.4, 19.05], [-15.04, 4.09, 19.05], [0.0, 0.0, 20.42], [-13.68, 2.75, 20.42], [-15.04, 1.4, 21.78], [-12.31, 4.09, 21.78], [-13.68, 0.0, 23.15], [0.0, 2.75, 23.15], [-12.31, 1.4, 24.52], [-15.04, 4.09, 24.52], [0.0, 0.0, 25.89], [-13.68, 2.75, 25.89], [-15.03, 1.38, 27.28], [-12.31, 4.1, 27.33], [-13.7, 5.5, 28.73], [-16.39, 2.72, 28.68], [-12.33, 1.37, 30.15], [-15.1, 4.08, 30.13], [-0.38, 5.26, 31.42], [-13.61, 2.91, 31.51], [-11.91, 4.26, 32.42], [-13.23, 0.55, 7.24], [-11.51, 2.25, 7.23], [-15.64, 4.77, 8.48], [-14.45, 3.56, 8.62], [-14.66, 0.75, 43.18], [-14.66, 4.41, 41.6], [-14.65, 0.76, 40.02], [-16.29, 5.4, 36.95], [-14.65, 4.46, 35.36], [-16.27, 5.41, 33.78], [-1.53, 0.75, 43.18], [-1.53, 4.41, 41.6], [-1.53, 0.76, 40.02], [-3.12, 5.42, 36.97], [-1.51, 4.48, 35.39], [-3.23, 5.36, 33.74], [-16.3, 3.5, 43.18], [-16.3, 1.66, 41.6], [-16.3, 3.51, 40.02], [-1.49, 2.64, 36.95], [-16.23, 1.76, 35.37], [-1.49, 2.55, 33.79], [-4.81, 0.75, 43.18], [-4.81, 4.41, 41.6], [-4.81, 0.76, 40.02], [-6.4, 5.4, 37.09], [-4.8, 4.49, 35.46], [-6.6, 5.38, 34.0], [-3.17, 3.5, 43.18], [-3.17, 1.66, 41.6], [-3.17, 3.51, 40.02], [-4.74, 2.65, 37.02], [-3.17, 1.77, 35.39], [-4.94, 2.63, 33.75], [-8.09, 0.75, 43.18], [-8.09, 4.41, 41.6], [-8.09, 0.76, 40.02], [-9.78, 5.39, 37.16], [-8.12, 4.45, 35.62], [-9.69, 5.38, 34.03], [-6.45, 3.5, 43.18], [-6.45, 1.66, 41.6], [-6.45, 3.51, 40.02], [-8.08, 2.6, 37.15], [-6.45, 1.77, 35.52], [-8.14, 2.63, 33.92], [-11.38, 0.75, 43.18], [-11.37, 4.41, 41.6], [-11.37, 0.76, 40.02], [-13.07, 5.42, 37.01], [-11.39, 4.51, 35.52], [-13.06, 5.44, 33.82], [-9.73, 3.5, 43.18], [-9.73, 1.66, 41.6], [-9.73, 3.51, 40.02], [-11.42, 2.66, 37.07], [-9.74, 1.73, 35.56], [-11.31, 2.63, 33.83], [-13.02, 3.5, 43.18], [-13.02, 1.66, 41.6], [-13.01, 3.51, 40.02], [-14.66, 2.65, 36.98], [-12.99, 1.78, 35.42], [-14.57, 2.64, 33.67]], "largest_force_eV_per_A": 0.042}, "notes_on_the_results": {"warnings": ["Si₃Ge's bare levels, and so the dipole, are those of its partly filled plane, and may be far from a real surface's. So may the line-up, where the crystals hardly bond.", "The Fermi level has reached r²SCAN's own conduction band, whose carriers hold it back, so the barriers are less sure. The edges are read just behind the relaxed atoms.", "Alone, the slab of Si₃Ge has rearranged, moving an atom of Ge by 3.1 Å. Its bare levels are that slab's, and the work is measured against it.", "The method joins the film to the table's slab again only where under 0.5 J/m² of work is left, so this joined cell is the search's own, and may not be the lowest. A lower one would have a higher work, and could have another line-up and dipole.", "The comparison with measurements had each search's own bare slabs and joined cell, so it doesn't test a work that is found this way."], "why_null": "Values of work_of_separation_J_per_m2 that aren't known to be sound are left out."}, "run_times": ["structure search with the learned potential PET-MAD and D3 (180 atoms): 347 s on 16 vCPUs (AMD EPYC).", "r²SCAN+rVV10 potentials and edges of a bulk crystal in our DFT code (4 atoms): 4 s on 16 vCPUs (AMD EPYC).", "HSE06 band edges of a bulk crystal in our DFT code (4 atoms): 7 s on 16 vCPUs (AMD EPYC).", "r²SCAN+rVV10 relaxation of a slab in our DFT code, 3 runs (60 to 180 atoms): 77 to 716 s each on 16 vCPUs (Intel Xeon).", "r²SCAN+rVV10 single point of a slab in our DFT code, 3 runs (60 to 180 atoms): 41 to 337 s each on 16 vCPUs (Intel Xeon).", "r²SCAN+rVV10 single point of the table's slab in our DFT code (120 atoms): 163 s on 16 vCPUs (Intel Xeon).", "HSE06 band edges of Si₃Ge, at listed points and over the zone, in our DFT code (4 atoms): 11 s on 16 vCPUs (AMD EPYC)."]}